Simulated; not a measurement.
{"series": "Single impacts of Ar on bare Cu(111), after adding 9.1 Cl per nm², along the normal, aimed at a point 0.1 Å from the middle of the widest gap between the top atoms", "what_changes": "the impact's energy", "about": "These values are gathered from the members' own records, and the series may have further members that aren't given here. A pair of members is compared in the methods that have both. The methods disagree on it if two put it in opposite orders, each by more than any stated margin, and it's otherwise too close to tell if one is within that margin. Signs are counted likewise. A percentage is null where the mean size is within the margin. Agreement between methods doesn't show that they're right.", "quantities": [{"quantity": "the share of its energy that the projectile takes away, in %", "methods_and_checks": ["Each value is from one trajectory of a neutral atom into a slab at rest, by Born–Oppenheimer dynamics in VASP in the functional that is named. It hasn't been checked against measurements. The periodic cells are small, which can change what leaves and the damage. Such cells were tested against much larger ones with Ar, on a learned potential. Where either cell lost an atom off its top, both lost as many in about 70%. The counts of broken bonds differed by 28% of their mean. Bonds are judged by distance."], "members": [{"member": "15 eV", "note": "In r²SCAN: The Ar is reflected, and keeps 2.54 eV (16.9% of its energy). Nothing else leaves within 193 fs. Its own record lists a doubt.", "r²SCAN": 16.9}, {"member": "25 eV", "note": "In r²SCAN: The Ar is reflected, and keeps 3.41 eV (13.6% of its energy). Nothing else leaves within 539 fs. Its own record lists a doubt.", "r²SCAN": 13.6}, {"member": "35 eV", "note": "In r²SCAN: The Ar is reflected, and keeps 4.13 eV (11.8% of its energy). Nothing else leaves within 537 fs. Its own record lists a doubt.", "r²SCAN": 11.8}, {"member": "50 eV", "note": "In r²SCAN: The Ar is reflected, and keeps 5.20 eV (10.4% of its energy). Nothing else leaves within 167 fs. Its own record lists a doubt.", "r²SCAN": 10.4}]}, {"quantity": "the projectile's greatest depth beneath the host's highest atom, in Å", "methods_and_checks": ["Each value is from one trajectory of a neutral atom into a slab at rest, by Born–Oppenheimer dynamics in VASP in the functional that is named. It hasn't been checked against measurements."], "members": [{"member": "15 eV", "note": "Its own record lists a doubt.", "r²SCAN": -0.85}, {"member": "25 eV", "note": "Its own record lists a doubt.", "r²SCAN": -0.73}, {"member": "35 eV", "note": "Its own record lists a doubt.", "r²SCAN": -0.65}, {"member": "50 eV", "note": "Its own record lists a doubt.", "r²SCAN": -0.56}]}, {"quantity": "the greatest kinetic energy of any of the slab's atoms, in eV", "methods_and_checks": ["Each value is from one trajectory of a neutral atom into a slab at rest, by Born–Oppenheimer dynamics in VASP in the functional that is named. It hasn't been checked against measurements."], "members": [{"member": "15 eV", "note": "Its own record lists a doubt.", "r²SCAN": 10.01}, {"member": "25 eV", "note": "Its own record lists a doubt.", "r²SCAN": 18.35}, {"member": "35 eV", "note": "Its own record lists a doubt.", "r²SCAN": 26.94}, {"member": "50 eV", "note": "Its own record lists a doubt.", "r²SCAN": 40.07}]}, {"quantity": "the potential energy at the step with the greatest force on the projectile, in eV", "methods_and_checks": ["Single points in VASP on structures from one r²SCAN trajectory for each member, counted from the slab at rest and the projectile far away. All the methods share those structures, and what an impact leaves is partly chance, so their agreement doesn't make a jump between members a trend. No such energy has been checked against a measurement."], "members": [{"member": "15 eV", "note": "Its own record lists a doubt.", "r²SCAN": 10.26, "r²SCAN+rVV10": 10.0, "PBEsol": 9.81, "RPBE": 11.38}, {"member": "25 eV", "note": "Its own record lists a doubt.", "r²SCAN": 16.4, "r²SCAN+rVV10": 16.14, "PBEsol": 15.81, "RPBE": 17.55}, {"member": "35 eV", "note": "Its own record lists a doubt.", "r²SCAN": 22.89, "r²SCAN+rVV10": 22.64, "PBEsol": 22.2, "RPBE": 24.05}, {"member": "50 eV", "note": "Its own record lists a doubt.", "r²SCAN": 32.27, "r²SCAN+rVV10": 32.01, "PBEsol": 31.44, "RPBE": 33.46}], "agreement": {"margin": 0.2, "all methods": {"on_each_member's_sign": {"agree": 4, "disagree": 0}, "on_each_pair's_order": {"agree": 6, "disagree": 0}}, "r²SCAN+rVV10 against r²SCAN": {"on_each_member's_sign": {"agree": 4, "disagree": 0}, "on_each_pair's_order": {"agree": 6, "disagree": 0}, "mean_difference": -0.258, "mean_absolute_difference_as_percent_of_the_mean_size": 1.3, "mean_absolute_difference_in_changes_between_members_as_percent_of_their_mean_size": 0.0}, "PBEsol against r²SCAN": {"on_each_member's_sign": {"agree": 4, "disagree": 0}, "on_each_pair's_order": {"agree": 6, "disagree": 0}, "mean_difference": -0.64, "mean_absolute_difference_as_percent_of_the_mean_size": 3.1, "mean_absolute_difference_in_changes_between_members_as_percent_of_their_mean_size": 1.7}, "RPBE against r²SCAN": {"on_each_member's_sign": {"agree": 4, "disagree": 0}, "on_each_pair's_order": {"agree": 6, "disagree": 0}, "mean_difference": 1.16, "mean_absolute_difference_as_percent_of_the_mean_size": 5.6, "mean_absolute_difference_in_changes_between_members_as_percent_of_their_mean_size": 0.3}}}]}